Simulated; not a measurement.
{"formula": "TlTa3O6(SeO3)2", "space_group": "P-3m1", "property": "lattice thermal conductivity", "of": {"temperature_K": 300}, "method": {"name": "harmonic phonons by finite displacements in r²SCAN", "program": "Our DFT code for the forces and phonopy 4.13 for the interpolation, with our own scripts for the force constants and sums", "known_error": "In our tests of r²SCAN, 11 of 136 crystals with a measured structure had an imaginary mode, and in 7 crystals whose lowest mode was at 20i to 73i cm⁻¹, VASP's lay within 9 cm⁻¹ of it."}, "notes": ["The vibrations are calculated without spin–orbit coupling, which can shift them with such heavy atoms.", "The remaining notes are on the crystal's structure and ground state.", "In a wide-gap oxide of Ti, V, Nb, Ta, Mo or W, the gap in r²SCAN is typically 0 to 15% below the measured edge of absorption, by our tests."], "caution": "Some of these results are doubtful; see the notes after them.", "values": {"conductivity_W_per_m_K": null}, "structure": {"cell": {"a": 5.542, "c": 10.209}, "sites": [["Tl", "1a", 0, 0, 0], ["Ta", "1b", 0, 0, 0.5], ["Ta", "2d", "1/3", "2/3", 0.2923], ["Se", "2d", "1/3", "2/3", 0.7616], ["O", "6i", 0.1658, 0.8342, 0.3868], ["O", "6i", 0.4927, 0.5073, 0.838]], "relaxed_in": "r²SCAN", "starting_structure": "a guess, made by putting other elements into another crystal's structure, and relaxing or resizing it with learned potentials"}, "ground_state": {"method": "r²SCAN", "program": "our DFT code", "energy_above_hull_meV_per_atom": 0, "magnetic_order": "none"}, "notes_on_the_results": {"notes": ["No conductivity was calculated, since the Boltzmann equation needs every phonon to be real.", "There are imaginary modes at 2 of the 4 wavevectors that were calculated. The lowest calculated mode is 50i cm⁻¹ at Γ. It has 100% of its kinetic energy on O, and moves the atoms mostly perpendicular to c. O moves furthest. So the crystal would distort at 0 K, unless zero-point motion prevents it. Heat can make such a structure stable, which harmonic phonons can't show."]}, "run_times": {"this_property": ["Our DFT code, r²SCAN single point (18 atoms, 72 k-points): 19 s on 4 vCPUs (Intel Xeon).", "Our DFT code, r²SCAN single point, 57 runs: from 5 s (18 atoms, 72 k-points) to 56 s (36 atoms, 36 k-points) on 16 vCPUs, summing to 23 min.", "Our DFT code, r²SCAN DFPT permittivity and Born charges with their ground state (18 atoms, 48 k-points, further k-points of its own for the field's response): 20 s on 16 vCPUs (Intel Xeon).", "phonopy, phonon spectrum and thermal properties from given force constants (18 atoms): 13 s on 4 vCPUs (Intel Xeon).", "phonopy, phonon density of states from given force constants (18 atoms): 5 s on 4 vCPUs (Intel Xeon).", "Together these used 6.4 vCPU-hours."]}}